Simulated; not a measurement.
{"series": "Diffusion of Ni along the Σ3 (111)[1-10] symmetric tilt boundary of metals", "what_changes": "the host", "about": "These values are gathered from the members' own records, and the series may have further members that aren't given here. A pair of members is compared in the methods that have both. The methods disagree on it if two put it in opposite orders, each by more than any stated margin, and it's otherwise too close to tell if one is within that margin. Signs are counted likewise. A percentage is null where the mean size is within the margin. Agreement between methods doesn't show that they're right.", "quantities": [{"quantity": "activation energy in the easiest direction, in eV", "methods_and_checks": ["r²SCAN forms and saddles in the DFT code, from a learned potential's search, with the other methods as single points on those structures, scaled to their own lattices. They're at 0 K, with one defect in a small periodic cell. Each activation energy counts from the lowest state in its own cell, so a boundary that binds the mover can have a higher one than the crystal and still carry more. H, B, C, N and O were made to travel only as interstitials. This sort missed its lab check, of activation energies in metals. Differences between guests in one metal were off by 0.41 eV, or 148% of their measured size. Differences between metals' self-diffusion were off by 0.50 eV, or 54% of their measured size. Most guests' measurements are of the triple product, which includes segregation, and were compared with the route's top over the guest in the perfect crystal. The median of three of our higher-energy boundaries stood for a polycrystal. Each was taken in its easiest direction, though a real polycrystal needs the harder ones too."], "members": [{"member": "Al (fcc)", "r²SCAN": 1.61, "PBEsol": 1.39, "RPBE": 1.28}, {"member": "Cu (fcc)", "r²SCAN": 2.24, "PBEsol": 2.35, "RPBE": 1.93}, {"member": "Mo (bcc)", "r²SCAN": 2.09, "PBEsol": 2.12, "RPBE": 1.88}, {"member": "Rh (fcc)", "r²SCAN": 3.16, "PBEsol": 3.47, "RPBE": 2.91}, {"member": "W (bcc)", "r²SCAN": 2.74, "PBEsol": 2.64, "RPBE": 2.4}], "agreement": {"margin": 0.05, "all methods": {"on_each_member's_sign": {"agree": 5, "disagree": 0}, "on_each_pair's_order": {"agree": 9, "disagree": 0, "too_close_to_tell": 1}}, "PBEsol against r²SCAN": {"on_each_member's_sign": {"agree": 5, "disagree": 0}, "on_each_pair's_order": {"agree": 10, "disagree": 0}, "mean_difference": 0.026, "mean_absolute_difference_as_percent_of_the_mean_size": 6.5, "mean_absolute_difference_in_changes_between_members_as_percent_of_their_mean_size": 33.9}, "RPBE against r²SCAN": {"on_each_member's_sign": {"agree": 5, "disagree": 0}, "on_each_pair's_order": {"agree": 9, "disagree": 0, "too_close_to_tell": 1}, "mean_difference": -0.288, "mean_absolute_difference_as_percent_of_the_mean_size": 12.2, "mean_absolute_difference_in_changes_between_members_as_percent_of_their_mean_size": 9.1}}}, {"quantity": "segregation energy of the lowest state, in eV (negative where it's bound)", "methods_and_checks": ["r²SCAN forms and saddles in the DFT code, from a learned potential's search, with the other methods as single points on those structures, scaled to their own lattices. They're at 0 K, with one defect in a small periodic cell. Each activation energy counts from the lowest state in its own cell, so a boundary that binds the mover can have a higher one than the crystal and still carry more. H, B, C, N and O were made to travel only as interstitials. This sort missed its lab check, of activation energies in metals. Differences between guests in one metal were off by 0.41 eV, or 148% of their measured size. Differences between metals' self-diffusion were off by 0.50 eV, or 54% of their measured size. Most guests' measurements are of the triple product, which includes segregation, and were compared with the route's top over the guest in the perfect crystal. The median of three of our higher-energy boundaries stood for a polycrystal. Each was taken in its easiest direction, though a real polycrystal needs the harder ones too."], "members": [{"member": "Al (fcc)", "r²SCAN": 0.01, "PBEsol": 0.0, "RPBE": 0.0}, {"member": "Cu (fcc)", "r²SCAN": 0.0, "PBEsol": 0.0, "RPBE": 0.0}, {"member": "Mo (bcc)", "r²SCAN": -1.59, "PBEsol": -1.49, "RPBE": -1.35}, {"member": "Rh (fcc)", "r²SCAN": -0.04, "PBEsol": -0.06, "RPBE": -0.05}, {"member": "W (bcc)", "r²SCAN": -2.06, "PBEsol": -1.86, "RPBE": -1.69}], "agreement": {"margin": 0.05, "all methods": {"on_each_member's_sign": {"agree": 2, "disagree": 0, "too_close_to_tell": 3}, "on_each_pair's_order": {"agree": 7, "disagree": 0, "too_close_to_tell": 3}}, "PBEsol against r²SCAN": {"on_each_member's_sign": {"agree": 2, "disagree": 0, "too_close_to_tell": 3}, "on_each_pair's_order": {"agree": 7, "disagree": 0, "too_close_to_tell": 3}, "mean_difference": 0.054, "mean_absolute_difference_as_percent_of_the_mean_size": 8.9, "mean_absolute_difference_in_changes_between_members_as_percent_of_their_mean_size": 9.6}, "RPBE against r²SCAN": {"on_each_member's_sign": {"agree": 2, "disagree": 0, "too_close_to_tell": 3}, "on_each_pair's_order": {"agree": 7, "disagree": 0, "too_close_to_tell": 3}, "mean_difference": 0.118, "mean_absolute_difference_as_percent_of_the_mean_size": 17.0, "mean_absolute_difference_in_changes_between_members_as_percent_of_their_mean_size": 17.6}}}, {"quantity": "activation energy in the easiest direction less the perfect crystal's, in eV", "methods_and_checks": ["r²SCAN forms and saddles in the DFT code, from a learned potential's search, with the other methods as single points on those structures, scaled to their own lattices. They're at 0 K, with one defect in a small periodic cell. Each activation energy counts from the lowest state in its own cell, so a boundary that binds the mover can have a higher one than the crystal and still carry more. H, B, C, N and O were made to travel only as interstitials. This sort missed its lab check, of activation energies in metals. Differences between guests in one metal were off by 0.41 eV, or 148% of their measured size. Differences between metals' self-diffusion were off by 0.50 eV, or 54% of their measured size. Most guests' measurements are of the triple product, which includes segregation, and were compared with the route's top over the guest in the perfect crystal. The median of three of our higher-energy boundaries stood for a polycrystal. Each was taken in its easiest direction, though a real polycrystal needs the harder ones too."], "members": [{"member": "Al (fcc)", "r²SCAN": -0.14, "PBEsol": -0.24, "RPBE": -0.16}, {"member": "Cu (fcc)", "r²SCAN": -0.04, "PBEsol": -0.03, "RPBE": -0.04}, {"member": "Mo (bcc)", "r²SCAN": -1.96, "PBEsol": -1.74, "RPBE": -1.74}, {"member": "Rh (fcc)", "r²SCAN": -0.28, "PBEsol": -0.3, "RPBE": -0.28}, {"member": "W (bcc)", "r²SCAN": -2.33, "PBEsol": -2.13, "RPBE": -2.13}], "agreement": {"margin": 0.05, "all methods": {"on_each_member's_sign": {"agree": 4, "disagree": 0, "too_close_to_tell": 1}, "on_each_pair's_order": {"agree": 10, "disagree": 0}}, "PBEsol against r²SCAN": {"on_each_member's_sign": {"agree": 4, "disagree": 0, "too_close_to_tell": 1}, "on_each_pair's_order": {"agree": 10, "disagree": 0}, "mean_difference": 0.062, "mean_absolute_difference_as_percent_of_the_mean_size": 11.6, "mean_absolute_difference_in_changes_between_members_as_percent_of_their_mean_size": 13.4}, "RPBE against r²SCAN": {"on_each_member's_sign": {"agree": 4, "disagree": 0, "too_close_to_tell": 1}, "on_each_pair's_order": {"agree": 10, "disagree": 0}, "mean_difference": 0.08, "mean_absolute_difference_as_percent_of_the_mean_size": 9.3, "mean_absolute_difference_in_changes_between_members_as_percent_of_their_mean_size": 10.6}}}, {"quantity": "activation energy of that mover's dilute flux in the easiest direction less the perfect crystal's, in eV (with the segregation energy counted)", "methods_and_checks": ["r²SCAN forms and saddles in the DFT code, from a learned potential's search, with the other methods as single points on those structures, scaled to their own lattices. They're at 0 K, with one defect in a small periodic cell. Each activation energy counts from the lowest state in its own cell, so a boundary that binds the mover can have a higher one than the crystal and still carry more. H, B, C, N and O were made to travel only as interstitials. This sort missed its lab check, of activation energies in metals. Differences between guests in one metal were off by 0.41 eV, or 148% of their measured size. Differences between metals' self-diffusion were off by 0.50 eV, or 54% of their measured size. Most guests' measurements are of the triple product, which includes segregation, and were compared with the route's top over the guest in the perfect crystal. The median of three of our higher-energy boundaries stood for a polycrystal. Each was taken in its easiest direction, though a real polycrystal needs the harder ones too."], "members": [{"member": "Al (fcc)", "r²SCAN": -0.13, "PBEsol": -0.24, "RPBE": -0.15}, {"member": "Cu (fcc)", "r²SCAN": -0.04, "PBEsol": -0.03, "RPBE": -0.04}, {"member": "Mo (bcc)", "r²SCAN": -3.54, "PBEsol": -3.23, "RPBE": -3.09}, {"member": "Rh (fcc)", "r²SCAN": -0.32, "PBEsol": -0.36, "RPBE": -0.33}, {"member": "W (bcc)", "r²SCAN": -4.39, "PBEsol": -3.99, "RPBE": -3.82}], "agreement": {"margin": 0.05, "all methods": {"on_each_member's_sign": {"agree": 4, "disagree": 0, "too_close_to_tell": 1}, "on_each_pair's_order": {"agree": 10, "disagree": 0}}, "PBEsol against r²SCAN": {"on_each_member's_sign": {"agree": 4, "disagree": 0, "too_close_to_tell": 1}, "on_each_pair's_order": {"agree": 10, "disagree": 0}, "mean_difference": 0.114, "mean_absolute_difference_as_percent_of_the_mean_size": 10.3, "mean_absolute_difference_in_changes_between_members_as_percent_of_their_mean_size": 11.3}, "RPBE against r²SCAN": {"on_each_member's_sign": {"agree": 4, "disagree": 0, "too_close_to_tell": 1}, "on_each_pair's_order": {"agree": 10, "disagree": 0}, "mean_difference": 0.198, "mean_absolute_difference_as_percent_of_the_mean_size": 12.5, "mean_absolute_difference_in_changes_between_members_as_percent_of_their_mean_size": 13.5}}}]}